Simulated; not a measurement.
{"film": "amorphous In₂O₃", "defect": "one added Cl", "series": "Added Cl atoms in amorphous In₂O₃, from site to site", "method": "Plane-wave PAW DFT in our DFT code, at the one k-point (¼, ¼, ¼) and at the film's own fixed lattice. r²SCAN found the structures, with the middle of a smooth cutoff at 330 eV in the searches and then at 540 eV. HSE06, DD-PBE0 and HISS are single points at those structures, at 510 eV. DD-PBE0 has 1/ε∞ = 0.243 of exact exchange, by the film's calculated ε∞, and HISS is a double range-separated hybrid. An even number of electrons was relaxed without spin, and then tested for a lower magnetic state in r²SCAN, but not in the hybrids. \"HSE06, relaxed\" is no single point, but has each structure converged again in HSE06. At each charge DFT relaxed starting structures about the site. Where a first round of those gave a form of the wanted sort, with an even number of electrons, a learned potential proposed more. The lowest form of that sort was taken, which needn't be the lowest in the cell. Where hops were searched, it then settled, step by step, into any lower minimum that it reaches with its charge kept, either over less than 0.2 eV or, if that minimum is no hop away, by a way no higher than its lowest hop. The film wasn't annealed about it. Only the ion Cl⁻ was searched, between the film's atoms or in the place of an O that it pushes out. The first starts lay within about 3.5 Å of the chosen O, and were followed wherever they relaxed to. A hop moves the defect by over 1.5 Å, or changes which anions are bonded to each other. It keeps its charge all the way, and in r²SCAN has a barrier back of at least 0.15 eV. Ways on which the charge leaves for a band weren't aimed at, and don't count. A move of under 2.5 Å counts only if the ion both loses a metal and gains one. Changing places with an O was hardly searched. A hop may only cross the void that it's in, and leaving that can take several times as much, so the lowest doesn't show how mobile it is. A hop's barrier is r²SCAN's highest saddle over the start, with no zero-point energy or correction for images. Where it has several, those within 0.1 eV of that one were tested too, and some lower ones, as where its prefactor is large. Its rate adds the waiting time over any of them that lengthens the wait by a quarter or more in some method. An untested one may still be the slowest. A rate is along that one way, and counts no time in any minimum but the start. A hop's end may fall further. A single hop may be undone, so these aren't the activation energies of diffusion. Climbing-image nudged elastic bands (NEBs) ran towards the likeliest neighbouring minima. A saddle was sought at each hump, and any that converged was relaxed down both sides, until saddles, or NEBs with no hump, joined the two ends, or a few rounds had run. The lowest hops found are given, with each sort of end in turn. Rates are from harmonic transition-state theory with quantum modes and no thermal expansion, times Skodje and Truhlar's tunnelling factor for a parabolic barrier. A prefactor is one saddle's rate divided by exp(−barrier/kT), so it includes the zero-point energy, which the barrier leaves out. Every method's rate has r²SCAN's prefactor, in which any other mode within 15 cm⁻¹ of zero counts as 15. The modes are the whole cell's, at the lower cutoff. Structures and charges are r²SCAN's. A way that was still unjoined after a few rounds of NEBs was dropped, unless those put it under every joined hop, in which case more were run. In, Ga and Zn count as bonded to O, F or N within 2.65, 2.35 and 2.5 Å, and to Cl within 0.35 more. Two anions are bonded within 2.1 Å, or 2.3 with Cl. A metal's count of O leaves out an added O₂. Its bond to O is broken or made if it passes that length by 0.15 Å on both sides.", "film's_making": "The film is modelled by 7 cubic, periodic and stoichiometric cells of 180 atoms, with no surface and no hydrogen of their own. A learned potential cooled each from a melt, at 30 K/ps from 1,900 to 700 K, at no pressure. Most compositions were cooled more slowly, but those like this one then tend to crystallise. 5 more of this film's cells were dropped for beginning to crystallise. r²SCAN relaxed the cells to zero pressure, though a cube keeps a shear stress of about 1 GPa, and aged them: it put a vacancy (neutral, and +2) or a proton at each O, or a hydride beside each metal atom, relaxed, undid that and relaxed again, and kept any form that was over 0.04 eV lower with no O–O or metal–metal bond. A wider search can still find lower ones. A sputtered or ALD film isn't made so, and its structure may differ.", "known_errors": "At 14 sites of seven such defects in two compositions, r²SCAN's search was repeated with about twice the starts and paths. Two, of F and Cl in an O's place, found lower starts and hadn't ended. Of the others' 14 lowest barriers, eight stayed within 0.05 eV, and six fell, by 3 to 23%, so a lower hop is often missed. Converged again in cells four times as large, in r²SCAN at the lower cutoff, 13 barriers moved by 0.06 eV (root mean square; 4% of their mean), and one of them by about 20%. Another, which moves 26 atoms, didn't converge there. At the same structures, 94 r²SCAN barriers, none of them O₂'s, differed in VASP by 0.05 eV (root mean square; 4% of their mean), and the oxide ion's by 9%. Against the RPA at the same structures, 131 barriers of F, Cl, N₂ and the oxide ion differed by 8% in r²SCAN, 4% in HSE06, 5% in DD-PBE0 and 14% in HISS (root mean squares, over their mean of 1.3 eV). These defects' prefactors weren't tested, and nor was the harmonic approximation.", "lab_check": "We know of no measured barrier or rate that is surely this defect's, so these values are unchecked.", "cell": {"atoms": "In72 O108", "side_Å": 13.44, "film's_density_g/cm³": 6.77}, "site": "cell 4, site 148, an O that was chosen at random, apart from its cell's others", "charges": [{"charge": "−1", "start": {"it_is": "a chloride ion", "its_anions": [{"atom": "Cl", "its_metals_(and_how_many_O_each_has)": "In at 2.46 Å (5 O), In at 2.93 Å (5 O)", "Bader_charge_e": -0.66}]}, "search": "42 relaxations at neighbouring places, 48 NEBs and 27 saddles, some of which may be the same", "hops": [{"hop": "Cl moves to another place", "its_move_Å": 2.16, "its_metals": {"kept": "In", "lost": "In", "gained": "In2"}, "saddles_on_the_way": 5, "at_the_highest": "a rearrangement on the way", "film's_change": {"furthest_move": "Cl by 2.16 Å", "move_over_0.5_Å": "1 Cl, 9 O and 3 In", "bonds_broken": "7 In–O", "bonds_made": "10 In–O"}, "saddle": {"its_unstable_mode_moves_most": "In", "its_anions": [{"atom": "Cl", "its_metals_(and_how_many_O_each_has)": "In at 2.51 Å (5 O), In at 2.65 Å (5 O), In at 2.92 Å (4 O)", "Bader_charge_e": -0.66}], "moving_O's_metals": "In at 2.04 Å (6 O), In at 2.10 Å (6 O), In at 2.15 Å (4 O)", "atoms_within_3.5_Å_of_the_moving_O_xyz": "O 0.00 0.00 0.00; In -1.85 -0.27 -0.80; In 0.71 -1.25 1.54; In 1.24 1.55 -0.83; O -0.11 2.74 0.16; In -1.06 1.64 2.03; O 0.29 0.44 2.85; O 2.06 -2.02 -0.25; In 1.13 -1.69 -2.10; O -0.97 -1.59 -2.26; O -2.63 1.51 0.53; O 1.50 0.61 -2.64; O 2.90 1.15 0.36; O -0.06 -3.06 0.72; O -1.89 1.14 -2.57; O -2.52 -2.31 -0.10", "imaginary_wavenumber_cm⁻¹": 77}, "end": {"it_is": "a chloride ion", "its_anions": [{"atom": "Cl", "its_metals_(and_how_many_O_each_has)": "In at 2.50 Å (5 O), In at 2.65 Å (5 O), In at 2.91 Å (4 O)", "Bader_charge_e": -0.65}]}, "end_over_the_start_eV": {"r²SCAN": 1.44, "HSE06": 1.42, "DD-PBE0": 1.43, "HISS": 1.44}, "barrier_eV": {"r²SCAN": 1.6, "HSE06": 1.6, "DD-PBE0": 1.61, "HISS": 1.66, "HSE06, relaxed": 1.58}, "barrier's_range_across_methods": {"eV": 0.09, "percent_of_their_mean": 6}, "zero-point_change_eV": 0.02, "other_saddles_that_slow_it": [{"over_r²SCAN's_highest_eV": {"r²SCAN": -0.05, "HSE06": -0.12, "DD-PBE0": -0.12, "HISS": -0.18}, "imaginary_wavenumber_cm⁻¹": 50, "zero-point_change_eV": 0.04, "prefactor_THz": {"100 °C": 1.8, "250 °C": 2.2, "400 °C": 2.4}}], "rates": {"100 °C": {"prefactor_THz": 2.3, "log10_of_the_rate_per_second": {"r²SCAN": -9.3, "HSE06": -9.3, "DD-PBE0": -9.3, "HISS": -10.1, "HSE06, relaxed": -8.9}, "range_in_decades": 1.2}, "250 °C": {"prefactor_THz": 2.6, "log10_of_the_rate_per_second": {"r²SCAN": -3.1, "HSE06": -3.1, "DD-PBE0": -3.1, "HISS": -3.6, "HSE06, relaxed": -2.8}, "range_in_decades": 0.8}, "400 °C": {"prefactor_THz": 2.7, "log10_of_the_rate_per_second": {"r²SCAN": 0.3, "HSE06": 0.4, "DD-PBE0": 0.3, "HISS": 0.0, "HSE06, relaxed": 0.6}, "range_in_decades": 0.6}}, "notes": ["At the end, relaxing in HSE06 led to another structure, with a move of 1.9 Å, so that has no value.", "Its rates count the other saddle given too, while the barrier and the prefactor beside them are those of r²SCAN's highest alone. A height over it is from single points at both saddles, as the search left them, with spin tested only at a narrow gap. Relaxed HSE06 takes HSE06's.", "Much of the cell rearranges on the way, so its barrier and prefactor may depend strongly on the cell's size."]}, {"hop": "Cl moves to another place", "its_move_Å": 2.49, "its_metals": {"kept": "none", "lost": "In2", "gained": "In3"}, "saddles_on_the_way": 4, "film's_change": {"furthest_move": "Cl by 2.49 Å", "move_over_0.5_Å": "1 Cl, 11 O and 4 In", "bonds_broken": "9 In–O", "bonds_made": "8 In–O"}, "saddle": {"its_unstable_mode_moves_most": "Cl", "its_anions": [{"atom": "Cl", "its_metals_(and_how_many_O_each_has)": "In at 2.70 Å (5 O), In at 2.73 Å (5 O), In at 2.81 Å (5 O)", "Bader_charge_e": -0.69}], "atoms_within_3.5_Å_of_the_moving_Cl_xyz": "Cl 0.00 0.00 0.00; O -1.86 1.01 1.55; In 0.93 0.30 -2.52; O 0.58 -1.86 -1.88; In 2.22 -1.53 -0.39; In -1.30 2.48 0.03; O 2.83 0.23 0.57; O -0.92 1.21 -2.70; In -1.15 -0.54 2.85; In 1.94 1.67 1.78; O 0.63 0.63 3.11; O 0.59 3.12 0.87; O -2.91 -1.18 -1.07; O 1.91 2.17 -1.88; In -1.49 -2.44 -1.96"}, "end": {"it_is": "a chloride ion", "its_anions": [{"atom": "Cl", "its_metals_(and_how_many_O_each_has)": "In at 2.65 Å (5 O), In at 2.70 Å (5 O), In at 2.75 Å (4 O)", "Bader_charge_e": -0.69}]}, "end_over_the_start_eV": {"r²SCAN": 1.45, "HSE06": 1.33, "DD-PBE0": 1.33, "HISS": 1.31, "HSE06, relaxed": 1.27}, "barrier_eV": {"r²SCAN": 1.81, "HSE06": 1.75, "DD-PBE0": 1.76, "HISS": 1.86}, "barrier's_range_across_methods": {"eV": 0.1, "percent_of_their_mean": 6}, "notes": ["At the saddle, relaxing in HSE06 led to another structure, with a move of 0.5 Å, so that has no value.", "It has no rates, as the start or the saddle has another imaginary mode, or the saddle none.", "Much of the cell rearranges on the way, so its barrier and prefactor may depend strongly on the cell's size."]}], "barriers_of_the_other_hops_that_were_found,_in_r²SCAN_at_the_lower_cutoff_eV": [3.01], "notes": ["While its hops were searched, it settled 0.23 eV under the first search's lowest form, in r²SCAN, and they start from there.", "r²SCAN's search also met a minimum 0.60 eV under the start, with the defect 3.9 Å away and 15 of the atoms moved by over 0.5 Å. That may be a gain of the film's own."]}], "note_on_the_runs": "A run of rough relaxations has up to four, with the time of all and the steps of the longest.", "run_times": ["rough r²SCAN relaxations of a search, in our DFT code, 12 runs (181 atoms): 99 to 3,469 s each on 4 vCPUs (AMD EPYC, Intel Xeon).", "rough r²SCAN bands, with their saddles and descents, in our DFT code, 48 runs (181 atoms): 238 to 7,874 s each on 4 vCPUs (AMD EPYC, Intel Xeon).", "r²SCAN saddle search and single point, in our DFT code, 2 runs (181 atoms): 393 to 666 s each on 8 vCPUs (Intel Xeon).", "single points in HSE06, DD-PBE0, HISS, with the search for lower states, in our DFT code, 4 runs (181 atoms): 46 to 86 s each on one H100.", "HSE06 saddle search and single point, in our DFT code, 2 runs (181 atoms): 52 to 65 s each on one H100.", "r²SCAN relaxation and single point, in our DFT code, 2 runs (181 atoms): 313 to 318 s each on 8 vCPUs (Intel Xeon).", "HSE06 relaxation and single point, in our DFT code, 2 runs (181 atoms): 23 to 33 s each on one H100.", "the whole cell's rough r²SCAN force constants, by finite differences, in our DFT code, 4 runs (181 atoms): 209 to 262 s each on one H100.", "single points in r²SCAN, HSE06, DD-PBE0, HISS, with the search for lower states, in our DFT code, 2 runs (181 atoms): 47 to 50 s each on one H100."]}